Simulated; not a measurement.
{"series": "Adsorption of the compounds MCl3 on TiN(111), with a full layer of NH in the places of the next N, beyond DFT", "what_changes": "the central atom M", "about": "These values are gathered from the members' own records, and the series may have further members that aren't given here. A pair of members is compared in the methods that have both. The methods disagree on it if two put it in opposite orders, each by more than any stated margin, and it's otherwise too close to tell if one is within that margin. Signs are counted likewise. A percentage is null where the mean size is within the margin. Agreement between methods doesn't show that they're right.", "quantities": [{"quantity": "adsorption energy, in eV", "methods_and_checks": ["Plane-wave PAW DFT, with one adsorbate in a periodic slab's cell. A learned potential proposed the poses, r²SCAN+rVV10 relaxed the best, and the other functionals took its lowest structure, which they relaxed again on metals and left as it was elsewhere, so another form may be lower in them. Each value is for the lowest structure found in which the adsorbate stays whole, counted from the clean slab and the free adsorbate, and is negative for binding. A member that reacted in every start, or in effect in its lowest structure, is missing. Reactions weren't searched for and no barrier was calculated, so a member with no remark on a lower product may be only metastable too. Members can also differ in their cell, as each one's coverage shows, and unlike surfaces in their slab's thickness and in how fully they're ended. The methods beyond DFT are single points on r²SCAN+rVV10's structures. The RPA takes the whole slab and PBEsol's orbitals, and rSE adds renormalised single excitations. A CCSD(T)-corrected value is RPA+rSE's on the slab, or failing that r²SCAN+rVV10's, plus CCSD(T)'s difference from it on a capped cluster."], "members": [{"member": "BCl3", "note": "1.1 per nm²; B bonded to the surface's N at 1.49 Å, hydrogen-bonded, with 1 N–H bond of the slab opened; in r²SCAN+rVV10 its class is unchecked against measurements; in RPA its class is unchecked against measurements", "RPA": -1.01, "r²SCAN+rVV10": -1.26, "rev-vdW-DF2": -1.17, "vdW-DF2": -0.61}, {"member": "AlCl3", "note": "1.1 per nm²; Al bonded to the surface's N at 1.86 Å, hydrogen-bonded, with 1 N–H bond of the slab opened; counted from the monomer, though its vapour can be largely dimers; in r²SCAN+rVV10 its class is unchecked against measurements; in RPA its class is unchecked against measurements", "RPA": -2.1, "r²SCAN+rVV10": -2.37, "rev-vdW-DF2": -2.15, "vdW-DF2": -1.74}], "agreement": {"margin": 0.05, "all methods": {"on_each_member's_sign": {"agree": 2, "disagree": 0}, "on_each_pair's_order": {"agree": 1, "disagree": 0}}, "r²SCAN+rVV10 against RPA": {"on_each_member's_sign": {"agree": 2, "disagree": 0}, "on_each_pair's_order": {"agree": 1, "disagree": 0}, "mean_difference": -0.26, "mean_absolute_difference_as_percent_of_the_mean_size": 16.7, "mean_absolute_difference_in_changes_between_members_as_percent_of_their_mean_size": 1.8}, "rev-vdW-DF2 against RPA": {"on_each_member's_sign": {"agree": 2, "disagree": 0}, "on_each_pair's_order": {"agree": 1, "disagree": 0}, "mean_difference": -0.105, "mean_absolute_difference_as_percent_of_the_mean_size": 6.8, "mean_absolute_difference_in_changes_between_members_as_percent_of_their_mean_size": 10.1}, "vdW-DF2 against RPA": {"on_each_member's_sign": {"agree": 2, "disagree": 0}, "on_each_pair's_order": {"agree": 1, "disagree": 0}, "mean_difference": 0.38, "mean_absolute_difference_as_percent_of_the_mean_size": 24.4, "mean_absolute_difference_in_changes_between_members_as_percent_of_their_mean_size": 3.7}}}]}